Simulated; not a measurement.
{"film": "amorphous Ga–Zn oxide (Ga:Zn = 1:5)", "defect": "one H in an oxygen vacancy", "series": "Single H atoms in oxygen vacancies in amorphous Ga–Zn oxide (Ga:Zn = 1:5), from site to site", "method": "Plane-wave PAW DFT in our DFT code, at the one k-point (¼, ¼, ¼) and at the film's own fixed lattice. r²SCAN found the structures, with the middle of a smooth cutoff at 330 eV in the searches and then at 540 eV. HSE06, DD-PBE0 and HISS are single points at those structures, at 510 eV. DD-PBE0 has 1/ε∞ = 0.288 of exact exchange, by the film's calculated ε∞, and HISS is a double range-separated hybrid. An even number of electrons was relaxed without spin, and then tested for a lower magnetic state in r²SCAN, but in the hybrids only at saddles with a narrow gap. \"HSE06, relaxed\" is no single point, but has each structure converged again in HSE06. At each charge DFT relaxed starting structures about the site, and for a full shell that stayed there a learned potential proposed more. The lowest form at the site was taken, which needn't be the lowest in the cell. Where hops were searched, it then settled, step by step, into any lower minimum that it reaches with its electrons kept, either over less than 0.2 eV or, if that minimum is no hop away, by a way no higher than its lowest hop. Values are for the settled form unless they say otherwise. Only forms with the H on metal were searched, and a hydroxyl beside trapped electrons may lie lower. Further electrons count as the defect's if a metal within 4.2 Å of the H has a good share of them, so their trap may be a new bond beside it. Some starts at −1 moved metals or an O by 1 to 3 Å to make room for one, and how fast such a form arises is unknown. The learned potential followed up only the first round of those starts, and only where that gave a new or lower form. A hop moves an O or H by over 1.5 Å to another site, or changes what an H is bonded to. It keeps any trapped electrons at every minimum and saddle on its way, and in r²SCAN has a barrier back of at least 0.15 eV. Its barrier is r²SCAN's highest saddle over the start, with no zero-point energy or correction for images. Where it has several, those within 0.1 eV of that one were tested too, and some lower ones, as where its prefactor is large. Its rate adds the waiting time over any of them that lengthens the wait by a quarter or more in some method. An untested one may still be the slowest. A rate is along that one way, and counts no time in any minimum but the start. A hop's end may fall further. A single hop may be undone, so these aren't the activation energies of diffusion. Climbing-image nudged elastic bands (NEBs) ran towards the likeliest neighbouring minima. A saddle was sought at each hump, and any that converged was relaxed down both sides, until saddles, or NEBs with no hump, joined the two ends, or a few rounds had run. The lowest hops found are given, with each sort of end in turn. Rates are from harmonic transition-state theory with quantum modes and no thermal expansion, times Skodje and Truhlar's tunnelling factor for a parabolic barrier. A prefactor is one saddle's rate divided by exp(−barrier/kT), so it includes the zero-point energy, which the barrier leaves out. Every method's rate has r²SCAN's prefactor, in which any other mode within 15 cm⁻¹ of zero counts as 15. The modes are the whole cell's, at the lower cutoff. Structures and charges are r²SCAN's. In, Ga and Zn count as bonded to O within 2.65, 2.35 and 2.5 Å, and to H within 2.45, 2.2 and 2.25. A bond to O is broken or made if it passes that by 0.15 Å on both sides. Coordinates are in Å from the O, the vacant site, the H or the middle of two H.", "film's_making": "The film is modelled by 7 cubic, periodic and stoichiometric cells of 150 atoms, with no surface and no hydrogen of their own. A learned potential cooled each from a melt, at 30 K/ps from 1,900 to 700 K, at no pressure. Most compositions were cooled more slowly, but those like this one then tend to crystallise. 1 more of this film's cells was dropped for beginning to crystallise. r²SCAN relaxed the cells to zero pressure, though a cube keeps a shear stress of about 1 GPa, and aged them: it put a vacancy (neutral, and +2) or a proton at each O, or a hydride beside each metal atom, relaxed, undid that and relaxed again, and kept any form that was over 0.04 eV lower with no O–O or metal–metal bond. A wider search can still find lower ones. A sputtered or ALD film isn't made so, and its structure may differ.", "known_errors": "At 34 sites r²SCAN's search was repeated with twice the effort and another seed. Of their 50 lowest barriers, 37 stayed within 0.05 eV. The rest moved by a median of 24%, and three several-fold, mostly as the defect began in another form. At the full cutoff and with opposite finite differences, 12 hops' r²SCAN prefactors moved by 0.08 of a decade (root mean square; 20%), but the harmonic approximation itself wasn't tested. Converged again in cells eight times as large, in r²SCAN at the lower cutoff, 61 barriers moved by 0.10 eV (root mean square; 12% of their mean), and most where the defect rearranges the film widely. Nine more had saddles whose filled level lay over r²SCAN's conduction edge or within 0.3 eV of it, and at least four of those ionised. Even with their electrons kept at the defect, the nine fell by 25% on average (17% in HSE06 at those structures), and two by over 75%. At the same structures, 31 r²SCAN barriers differed in VASP by 0.05 eV (root mean square; 6%). Against the RPA at the same structures, 36 barriers of defects with H were on average 12% lower in r²SCAN, and 7 to 8% in HSE06 and DD-PBE0, while HISS's scattered by 12%. For 24 of bare vacancies, the root mean square difference was 5% in HSE06 and DD-PBE0, 10% in r²SCAN and 14% in HISS.", "lab_check": "We found no measured barrier or rate that is known to be this defect's, so these values are unchecked. Models of films' anneals and transistors' drift that were built on like calculations have missed their tests against measurements.", "cell": {"atoms": "Ga12 Zn60 O78", "side_Å": 12.29, "film's_density_g/cm³": 5.27}, "site": "cell 7, site 147 (Zn4), an O that was chosen at random, apart from its cell's others", "charges": [{"charge": "+1", "start": {"vacant_O_site_in_the_perfect_film": {"its_metals_(and_how_many_O_each_has)": "Zn at 1.96 Å (4 O), Zn at 2.00 Å (4 O), Zn at 2.02 Å (4 O), Zn at 2.03 Å (4 O)", "Bader_charge_e": -1.28, "electron's_potential_energy_over_the_mean_at_O_eV": -0.12}, "hydrogen_is": "H on metal", "hydrogen": [{"nearest_O_Å": 2.888, "its_metals": "Zn at 1.78 Å (3 O), Zn at 1.78 Å (3 O), Zn at 1.85 Å (3 O)", "Bader_charge_e": -0.47}]}, "search": "56 relaxations at neighbouring places, 39 NEBs and 46 saddles", "hops": [{"hop": "from H on metal to a hydroxyl", "saddles_on_the_way": 1, "H_moves_Å": [2.94], "film's_change": {"furthest_move": "Zn by 0.66 Å", "move_over_0.5_Å": "1 Zn and 1 O", "bonds_broken": "2 Zn–O", "bonds_made": "2 Zn–O"}, "saddle": {"its_unstable_mode_moves_most": "H", "hydrogen": [{"nearest_O_Å": 1.484, "its_metals": "Zn at 1.67 Å (3 O), Zn at 1.97 Å (3 O)", "Bader_charge_e": 0.01}], "atoms_within_3.5_Å_of_the_moving_H_xyz": "H 0.00 0.00 0.00; O -0.13 -0.25 1.46; Zn 0.18 1.66 0.10; Zn 0.04 0.03 -1.97; Zn -1.64 -1.47 1.06; O -1.24 2.20 1.37; O -1.11 -1.62 -2.18; Zn 1.05 -1.43 2.51; O -3.09 -0.50 0.18; Zn -0.59 1.08 2.89; O 1.30 -2.69 1.13; Zn -2.87 1.29 0.93; O 1.82 -0.34 -2.73; O 1.67 2.84 0.32; O 3.43 0.38 -0.21", "imaginary_wavenumber_cm⁻¹": 1244}, "end": {"hydrogen_is": "a hydroxyl", "hydrogen": [{"nearest_O_Å": 0.971, "next_O_Å": 2.43, "between_those_O_Å": 2.72, "nearest_O's_metals": "Zn at 2.04 Å (4 O), Zn at 2.04 Å (4 O), Zn at 2.07 Å (4 O)", "Bader_charge_e": 0.59}], "trapped_electrons": {"of_the_highest_filled_level": "Zn with 2 O has 16% (and gains 0.60 e), Zn with 3 O has 13% (and gains 0.35 e), Zn with 3 O has 10% (and gains 0.28 e)", "closest_of_those_metals": "Zn–Zn at 2.45 Å, against 3.47 in the perfect film"}}, "end_over_the_start_eV": {"r²SCAN": 0.16, "HSE06": 0.19, "DD-PBE0": 0.22, "HISS": 0.27}, "barrier_eV": {"r²SCAN": 1.62, "HSE06": 1.83, "DD-PBE0": 1.92, "HISS": 2.14, "HSE06, relaxed": 1.82}, "barrier's_range_across_methods": {"eV": 0.52, "percent_of_their_mean": 28}, "repeats": [{"method": "Exact exchange with RPA correlation in our DFT code, on r²SCAN's orbitals, with a screening cutoff of 200 eV and at the same k-point and structures. The program warns of so coarse a mesh, but in one InGaZnO₄ cell a 2×2×2 one moved a level and two barriers by under 0.01 eV (about 1% of a barrier).", "barrier_eV": 2.03}], "zero-point_change_eV": -0.08, "rates": {"100 °C": {"prefactor_THz": 680.0, "log10_of_the_rate_per_second": {"r²SCAN": -7.0, "HSE06": -9.9, "DD-PBE0": -11.1, "HISS": -14.1, "HSE06, relaxed": -9.8}, "range_in_decades": 7.1, "H's_rate_over_D's": 3.2}, "250 °C": {"prefactor_THz": 260.0, "log10_of_the_rate_per_second": {"r²SCAN": -1.1, "HSE06": -3.2, "DD-PBE0": -4.1, "HISS": -6.2, "HSE06, relaxed": -3.1}, "range_in_decades": 5.0, "H's_rate_over_D's": 2.0}, "400 °C": {"prefactor_THz": 190.0, "log10_of_the_rate_per_second": {"r²SCAN": 2.2, "HSE06": 0.6, "DD-PBE0": -0.1, "HISS": -1.7, "HSE06, relaxed": 0.6}, "range_in_decades": 3.9, "H's_rate_over_D's": 1.7}}, "notes": ["At the end, relaxing in HSE06 led to another structure, with a move of 0.5 Å, so that has no value."]}, {"hop": "from H on metal to a hydroxyl", "saddles_on_the_way": 1, "H_moves_Å": [2.57], "film's_change": {"furthest_move": "Zn by 0.99 Å", "move_over_0.5_Å": "1 Zn and 1 O", "bonds_broken": "2 Zn–O", "bonds_made": "1 Zn–O"}, "saddle": {"its_unstable_mode_moves_most": "H", "hydrogen": [{"nearest_O_Å": 1.516, "its_metals": "Zn at 1.67 Å (4 O), Zn at 2.07 Å (3 O)", "Bader_charge_e": 0.01}], "atoms_within_3.5_Å_of_the_moving_H_xyz": "H 0.00 0.00 0.00; O -0.48 -1.20 -0.79; Zn 0.96 0.79 -1.11; Zn 0.69 1.37 1.39; Zn -2.39 -1.09 -0.32; Zn -0.99 -1.26 2.26; O 0.49 -0.10 2.79; O -0.26 0.79 -2.74; O -2.53 -0.35 1.45; O 2.58 0.01 -1.69; Zn -0.56 -1.37 -2.76; Zn -0.11 -3.15 -0.57; O -0.80 -2.98 1.27; Zn -0.15 3.25 -1.02", "imaginary_wavenumber_cm⁻¹": 1262}, "end": {"hydrogen_is": "a hydroxyl", "hydrogen": [{"nearest_O_Å": 0.969, "next_O_Å": 2.73, "between_those_O_Å": 2.87, "nearest_O's_metals": "Zn at 2.00 Å (5 O), Zn at 2.04 Å (4 O), Zn at 2.04 Å (4 O)", "Bader_charge_e": 0.55}], "trapped_electrons": {"of_the_highest_filled_level": "Zn with 3 O has 14% (and gains 0.53 e), Zn with 3 O has 14% (and gains 0.39 e), Zn with 3 O has 10% (and gains 0.30 e)", "closest_of_those_metals": "Zn–Zn at 2.39 Å, against 2.98 in the perfect film"}}, "end_over_the_start_eV": {"r²SCAN": 0.3, "HSE06": 0.37, "DD-PBE0": 0.42, "HISS": 0.55, "HSE06, relaxed": 0.35}, "barrier_eV": {"r²SCAN": 1.78, "HSE06": 1.96, "DD-PBE0": 2.03, "HISS": 2.21, "HSE06, relaxed": 1.95}, "barrier's_range_across_methods": {"eV": 0.43, "percent_of_their_mean": 22}, "zero-point_change_eV": -0.07, "rates": {"100 °C": {"prefactor_THz": 810.0, "log10_of_the_rate_per_second": {"r²SCAN": -9.2, "HSE06": -11.6, "DD-PBE0": -12.6, "HISS": -15.0, "HSE06, relaxed": -11.5}, "range_in_decades": 5.8, "H's_rate_over_D's": 3.3}, "250 °C": {"prefactor_THz": 320.0, "log10_of_the_rate_per_second": {"r²SCAN": -2.7, "HSE06": -4.4, "DD-PBE0": -5.1, "HISS": -6.8, "HSE06, relaxed": -4.3}, "range_in_decades": 4.1, "H's_rate_over_D's": 2.0}, "400 °C": {"prefactor_THz": 230.0, "log10_of_the_rate_per_second": {"r²SCAN": 1.0, "HSE06": -0.3, "DD-PBE0": -0.9, "HISS": -2.2, "HSE06, relaxed": -0.3}, "range_in_decades": 3.2, "H's_rate_over_D's": 1.7}}}, {"hop": "from H on metal to a hydroxyl", "saddles_on_the_way": 1, "H_moves_Å": [2.43], "film's_change": {"furthest_move": "Zn by 0.96 Å", "move_over_0.5_Å": "2 Zn and 1 O", "bonds_broken": "4 Zn–O", "bonds_made": "3 Zn–O"}, "saddle": {"its_unstable_mode_moves_most": "H", "hydrogen": [{"nearest_O_Å": 1.517, "its_metals": "Zn at 1.90 Å (3 O), Zn at 1.92 Å (3 O)", "Bader_charge_e": -0.05}], "atoms_within_3.5_Å_of_the_moving_H_xyz": "H 0.00 0.00 0.00; O -0.54 0.28 1.39; Zn 1.64 -0.89 0.36; Zn 0.12 0.79 -1.74; Zn -2.17 -0.63 1.02; O 2.52 0.82 0.72; O 0.74 -2.07 1.65; Zn 0.70 -1.90 -2.08; O 0.11 2.68 -1.13; Zn -0.54 2.06 2.15; Zn 0.10 -0.77 2.99; Zn 1.76 2.67 0.01; O -2.21 -2.45 0.28; O -1.63 1.01 -2.78", "imaginary_wavenumber_cm⁻¹": 1246}, "end": {"hydrogen_is": "a hydroxyl", "hydrogen": [{"nearest_O_Å": 0.97, "next_O_Å": 2.4, "between_those_O_Å": 3.22, "nearest_O's_metals": "Zn at 1.95 Å (4 O), Zn at 1.98 Å (5 O), Zn at 2.05 Å (4 O)", "Bader_charge_e": 0.57}], "trapped_electrons": {"of_the_highest_filled_level": "Zn with 3 O has 15% (and gains 0.45 e), Zn with 3 O has 14% (and gains 0.41 e), Zn with 3 O has 12% (and gains 0.32 e)", "closest_of_those_metals": "Zn–Zn at 2.49 Å, against 3.04 in the perfect film"}}, "end_over_the_start_eV": {"r²SCAN": 0.55, "HSE06": 0.63, "DD-PBE0": 0.71, "HISS": 0.93, "HSE06, relaxed": 0.62}, "barrier_eV": {"r²SCAN": 1.85, "HSE06": 2.03, "DD-PBE0": 2.13, "HISS": 2.44, "HSE06, relaxed": 2.02}, "barrier's_range_across_methods": {"eV": 0.59, "percent_of_their_mean": 28}, "zero-point_change_eV": -0.12, "rates": {"100 °C": {"prefactor_THz": 2200.0, "log10_of_the_rate_per_second": {"r²SCAN": -9.7, "HSE06": -12.1, "DD-PBE0": -13.4, "HISS": -17.6, "HSE06, relaxed": -12.0}, "range_in_decades": 7.9, "H's_rate_over_D's": 3.7}, "250 °C": {"prefactor_THz": 630.0, "log10_of_the_rate_per_second": {"r²SCAN": -3.0, "HSE06": -4.8, "DD-PBE0": -5.7, "HISS": -8.7, "HSE06, relaxed": -4.7}, "range_in_decades": 5.6, "H's_rate_over_D's": 2.2}, "400 °C": {"prefactor_THz": 390.0, "log10_of_the_rate_per_second": {"r²SCAN": 0.7, "HSE06": -0.6, "DD-PBE0": -1.4, "HISS": -3.6, "HSE06, relaxed": -0.6}, "range_in_decades": 4.4, "H's_rate_over_D's": 1.8}}}]}], "note_on_the_runs": "A run of rough relaxations has up to four, with the time of all and the steps of the longest.", "run_times": ["rough r²SCAN relaxations of a search, in our DFT code, 18 runs (150 atoms): 372 to 1,748 s each on 4 vCPUs (AMD EPYC, Intel Xeon).", "rough r²SCAN bands, with their saddles and descents, in our DFT code, 39 runs (150 atoms): 154 to 9,214 s each on 4 vCPUs (AMD EPYC, Intel Xeon).", "r²SCAN saddle search and single point, in our DFT code, 3 runs (150 atoms): 253 to 861 s each on 8 vCPUs (Intel Xeon).", "single points in HSE06, DD-PBE0, HISS, with the search for lower states, in our DFT code, 5 runs (150 atoms): 513 to 1,151 s each on 16 vCPUs (AMD EPYC 9R45, Intel Xeon 6975P-C).", "HSE06 saddle search and single point, in our DFT code, 3 runs (150 atoms): 794 to 1,443 s each on 16 vCPUs (Intel Xeon 6975P-C, Intel Xeon Platinum 8488C).", "r²SCAN relaxation and single point, in our DFT code, 3 runs (150 atoms): 129 to 220 s each on 8 vCPUs (AMD EPYC, Intel Xeon).", "single points in HSE06, DD-PBE0, HISS, with the search for lower states, in our DFT code (150 atoms): 59 s on one H100.", "HSE06 relaxation and single point, in our DFT code (150 atoms): 29 s on one H100.", "the whole cell's rough r²SCAN force constants, by finite differences, in our DFT code, 4 runs (150 atoms): 146 to 166 s each on one H100.", "HSE06 relaxation and single point, in our DFT code, 2 runs (150 atoms): 545 to 685 s each on 16 vCPUs (Intel Xeon 6975P-C).", "single point with r²SCAN, then the RPA, in our DFT code, 2 runs (150 atoms): 66 to 69 s each on one H100."]}